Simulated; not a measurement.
{"series": "Paramagnetic Re on a cation's site, where that cation's formal charge and the defect's charge add to +5, with S = 1", "what_changes": "the host or the site, and with them perhaps the atom that holds the spin", "about": "These values are gathered from the members' own records, and the series may have further members that aren't given here. A pair of members is compared in the methods that have both. The methods disagree on it if two put it in opposite orders, each by more than any stated margin, and it's otherwise too close to tell if one is within that margin. Signs are counted likewise. A percentage is null where the mean size is within the margin. Agreement between methods doesn't show that they're right.", "quantities": [{"quantity": "the net spin in the space that is nearer to the guest than to any other atom, in electrons", "methods_and_checks": ["These are calculated by DFT in VASP, in HSE06, a dielectric-dependent PBE0, r²SCAN and PBEsol, all at HSE06's static structure, with no spin–orbit coupling. Even in the hybrids, a small isotropic part can be off by tens of per cent or more for that reason, as each record's tests on radicals show. Each cell has one k-point. For the same spin density a coupling goes as 1/S. Against measured couplings, HSE06's median error in size was 7% for nuclei other than transition-metal guests' own, which passed our check, and 39% for those, which missed it: d³ and d⁵ ions were too small, and the d⁷ and d⁸ ions of Co, Ni and Cu too large."], "members": [{"member": "Re_Al(+2) in wurtzite AlN", "HSE06": 1.405, "DD-PBE0": 1.4, "r²SCAN": 1.355, "PBEsol": 1.268}, {"member": "Re_Al(+2) in α-Al₂O₃", "HSE06": 1.463, "DD-PBE0": 1.483, "r²SCAN": 1.432, "PBEsol": 1.356}, {"member": "Re_Ga(+2) in crystalline InGaZnO₄, with Ga and Zn ordered in rows", "HSE06": 1.434, "DD-PBE0": 1.433, "r²SCAN": 1.387, "PBEsol": 1.299}, {"member": "Re_Ga(+2) in wurtzite GaN", "HSE06": 1.373, "DD-PBE0": 1.345, "r²SCAN": 1.316, "PBEsol": 1.234}, {"member": "Re_Ga(+2) in β-Ga₂O₃", "note": "on site 2 of Ga's 2 kinds (6 O at a mean 2.00 Å in the crystal)", "HSE06": 1.506, "DD-PBE0": 1.51, "r²SCAN": 1.467, "PBEsol": 1.378}, {"member": "Re_Hf(+1) in monoclinic HfO₂", "HSE06": 1.522, "DD-PBE0": 1.509, "r²SCAN": 1.467, "PBEsol": 1.382}, {"member": "Re_Mg(+3) in rock-salt MgO", "HSE06": 1.462, "DD-PBE0": 1.486, "r²SCAN": 1.426, "PBEsol": 1.345}, {"member": "Re_Si(+1) in α-quartz SiO₂", "HSE06": 1.361, "DD-PBE0": 1.404, "r²SCAN": 1.327, "PBEsol": 1.276}, {"member": "Re_Si(+1) in β-Si₃N₄", "HSE06": 1.345, "DD-PBE0": 1.345, "r²SCAN": 1.299, "PBEsol": 1.209}, {"member": "Re_Sn(+1) in rutile SnO₂", "HSE06": 1.513, "DD-PBE0": 1.509, "r²SCAN": 1.466, "PBEsol": 1.361}, {"member": "Re_Ti(+1) in rutile TiO₂", "HSE06": 1.436, "r²SCAN": 1.343, "PBEsol": 1.171}, {"member": "Re_Ti(+1) in tetragonal SrTiO₃", "note": "its own record has a further note", "HSE06": 1.32, "DD-PBE0": 1.26, "r²SCAN": 1.194, "PBEsol": 0.987}, {"member": "Re_Zn(+3) in wurtzite ZnO", "HSE06": 1.476, "DD-PBE0": 1.467, "r²SCAN": 1.426, "PBEsol": 1.333}, {"member": "Re_Zr(+1) in monoclinic ZrO₂", "note": "a small coupling of Zr is rough; perhaps not the lowest state", "HSE06": 1.519, "DD-PBE0": 1.499, "r²SCAN": 1.46, "PBEsol": 1.371}], "agreement": {"margin": 0.02, "all methods": {"on_each_member's_sign": {"agree": 14, "disagree": 0}, "on_each_pair's_order": {"agree": 69, "disagree": 4, "too_close_to_tell": 18}}, "r²SCAN against HSE06": {"on_each_member's_sign": {"agree": 14, "disagree": 0}, "on_each_pair's_order": {"agree": 76, "disagree": 0, "too_close_to_tell": 15}, "mean_difference": -0.055, "mean_absolute_difference_as_percent_of_the_mean_size": 3.8, "mean_absolute_difference_in_changes_between_members_as_percent_of_their_mean_size": 31.1}, "PBEsol against HSE06": {"on_each_member's_sign": {"agree": 14, "disagree": 0}, "on_each_pair's_order": {"agree": 71, "disagree": 4, "too_close_to_tell": 16}, "mean_difference": -0.155, "mean_absolute_difference_as_percent_of_the_mean_size": 10.8, "mean_absolute_difference_in_changes_between_members_as_percent_of_their_mean_size": 74.9}, "DD-PBE0 against HSE06": {"on_each_member's_sign": {"agree": 13, "disagree": 0}, "on_each_pair's_order": {"agree": 63, "disagree": 0, "too_close_to_tell": 15}, "mean_difference": -0.00377, "mean_absolute_difference_as_percent_of_the_mean_size": 1.2, "mean_absolute_difference_in_changes_between_members_as_percent_of_their_mean_size": 34.1}}}]}